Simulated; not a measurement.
{"material": "Pm-3m LiTl(111) on I4mm Pb₂ZrTiO₆(110) [perovskite (100)]", "family": "metals on semiconductors and insulators", "design": {"substrate": "Pb2ZrTiO6", "film": "LiTl", "fit": 1}, "method": "One abrupt interface between two stoichiometric slabs in vacuum, at 0 K, with the film strained to the substrate. Indices are on the axes of each space group's standard setting. Each crystal was relaxed beforehand in r²SCAN+rVV10 in VASP. The learned potential PET-MAD ranked its faces and endings, and with D3 chose the arrangement, and but for magnetic metals and some other magnets set the film's thinning and inner displacements and each slab's far face, which DFT holds as they are. r²SCAN+rVV10 in our DFT code (PAW, 480 eV, dipole correction) relaxed up to 6 Å on each side of the interface, and the same atoms of each slab alone, for up to three pairs of endings. The values are those of the pair with the highest work of separation less the cost of its two cuts, which is the potential's less what the bare slabs gain in DFT. Band edges are those of the unstrained bulk crystals in HSE06, plus any spin–orbit shift, lined up by the atoms' potentials in each slab's middle, and followed to the interface along any field there. The spin–orbit shifts of Pb₂ZrTiO₆ are HSE06's own, on that build. They're how far the whole zone's edges move, against the mean potential, when the coupling is turned on.", "check_against_measurements": {"summary": "The barriers were compared with published measurements on 249 pairs, whatever face was measured and with a pair's two barriers related by its measured gap, and were 0.45 eV off for electrons and 0.53 for holes (root mean square), with the largest misses on wide gaps. Their differences between two substrates under one metal beat predicting none, though for electrons only narrowly without the gaps of over 5 eV, but those between two metals on one substrate didn't: they were 0.44 eV off against 0.38, though 70% of those measured at 0.2 eV or more had the right sign. The works were compared with those of 62 pairs, mostly from liquid drops on ceramics or glass and then raised by 28% (the median by which the solid metals' calculated surface energies exceed their liquids' measured surface tensions), and were 0.76 J/m² too high on average, most of all on nitrides, SiC and diamond, and their differences were worse than predicting none (1.04 against 0.54 J/m²). The dipole is unchecked. Where two metals' barriers were calculated to differ by 0.65 eV or more, the measured difference was typically a third of that, so a ranking of metals is the calculation's, and may not hold in real contacts. The 25 electron barriers that were calculated at 0.6 eV or less, with 1.5 eV or more for holes, were 0.5 eV too low on average. About a fifth of the library was added after this comparison: most of its magnets, ordered alloys and semimetals, every crystal of over 24 atoms, and those with Pr, Nd or a noble gas. Eleven electron barriers with those metals, seven of them Cr's, were then 0.77 eV off, or 0.43 without Cr on BN, which was 2.2 eV too low. Three more were stopped unfinished.", "properties": {"electron barrier": {"bar": "missed, with an error in a change of substrate of 0.63 eV, against a bar of 0.40 and 1.31 for predicting no change", "least_change_taken_as_resolved": "0.65 eV"}, "hole barrier": {"bar": "missed, with an error in a change of substrate of 0.80 eV, against a bar of 0.40 and 1.71 for predicting no change", "least_change_taken_as_resolved": "0.8 eV"}}, "failed": {"a barrier's change between two metals on one substrate": "an error of 0.44 eV, against a bar of 0.40 and 0.38 for predicting no change", "work of separation": "an error in a change of 1.04 J/m², against a bar of 0.45 and 0.54 for predicting no change"}}, "known_limit": "Against measurements of liquid metals on crystals with a gap, this method's works of separation did worse than predicting no change. They are those of ideal, clean faces, and can be many times the measured ones, above all on diamond, SiC and nitrides. Our DFT code often warns that a k-mesh, which is shifted off Γ, lacks the crystal's symmetry. For 107 bulk crystals with that warning, the HSE06 gaps were within 0.1 eV of VASP's. Its effect on the slabs is untested.", "warnings": ["Pb₂ZrTiO₆ is a small ordered cell, which stands for a crystal whose mixed atoms are usually disordered. Its gap and band edges may differ from a random one's by a few tenths of an eV.", "Nothing tests how far the two crystals would react in time, or whether this interface could be grown. Other faces, endings or oxygen contents can give very different values."], "caution": "Some of these results are doubtful; see the notes after them.", "substrate": {"formula": "Pb2ZrTiO6", "space_group": "I4mm", "lattice_lengths_A": [5.683, 5.683, 8.287], "face": "(110)", "cells_in_the_ending": 1, "outer_planes_before_relaxing": "ZrTiO₄, Pb₂O₂ at 2.0 Å", "on_the_relaxed_bare_face": "each element's outermost atom lies at a depth of 0.0 Å for O, 0.3 Å for Zr, 0.3 Å for Ti and 1.7 Å for Pb", "hse06_gap_eV": 3.11, "r2scan_rvv10_gap_without_spin_orbit_coupling_eV": 2.58, "spin_orbit_coupling_included": true, "bare_ionisation_energy_eV": 5.95, "bare_electron_affinity_eV": 2.84}, "film": {"formula": "LiTl", "space_group": "Pm-3m", "lattice_lengths_A": [3.43, 3.43, 3.43], "face": "(111)", "cells_in_the_ending": 1, "outer_planes_before_relaxing": "Li, Tl at 1.0 Å, Li at 2.0 Å, Tl at 3.0 Å", "on_the_relaxed_bare_face": "each element's outermost atom lies at a depth of 0.0 Å for Li and 0.9 Å for Tl", "note": "The lattice lengths are the unstrained crystal's, and the bare levels the strained film's.", "bare_work_function_eV": 3.18}, "fit": "5 cells of LiTl(111) on 3 of Pb₂ZrTiO₆(110), with [1-21] along [001], in 99.9 Å² and 210 atoms; the film is strained by −0.6% and −1.4% in the plane and +0.6% along its normal", "values": {"electron_barrier_eV": null, "hole_barrier_eV": null, "work_of_separation_J_per_m2": 1.28, "shortest_distance_across_A": 1.97, "interface_dipole_eV": null}, "standard_errors": {"electron_barrier_eV": null, "hole_barrier_eV": null, "interface_dipole_eV": null}, "definitions": {"electron_barrier_eV": "The substrate's conduction edge less the Fermi level.", "hole_barrier_eV": "The Fermi level less the substrate's valence edge.", "work_of_separation_J_per_m2": "The energy to part the interface into two relaxed slabs, with the film still strained.", "shortest_distance_across_A": "The shortest distance between an atom of the substrate and one of the film.", "interface_dipole_eV": "How far joining raises the film's levels against the substrate's, from where a common vacuum level puts them.", "standard_errors": "Rough allowances for tied endings, a field in a slab, charge in r²SCAN's bands or a semimetal's gap on the k-mesh. They aren't statistical, and leave out the method's own error."}, "search": ["the learned potential PET-MAD, with D3's dispersion, relaxed 64 placings of 4 pairs of endings, and has a work of separation of 1.46 J/m² for this one", "Pb₂ZrTiO₆ ends, before relaxing and in one cell of its face, in ZrTiO₄, Pb₂O₂ at 2.0 Å", "LiTl ends, before relaxing and in one cell of its face, in Li, Tl at 1.0 Å, Li at 2.0 Å, Tl at 3.0 Å", "Pb₂ZrTiO₆'s indices are on its ordered cell's axes, and its (110) is the (100) face of its parent perovskite"], "other_endings": null, "bonding": "shortest distance across 1.97 Å (Li–O, the film's atom first); contacts within 1.17 times their covalent radii and 0.7 Å of both atoms' shortest: Li–O 15.0 per nm² at 1.97–2.19 Å, Tl–Ti 2.0 per nm² at 3.08–3.09 Å, Tl–Zr 3.0 per nm² at 3.09–3.42 Å", "structure": {"cell_A": [[-5.949, 5.769, 0.0], [-5.418, -11.539, 0.0], [0.0, 0.0, 44.8]], "symbols": "O Pb Pb O Zr Ti O O O O O Pb Pb O Zr Ti O O O O O Pb Pb O Zr Ti O O O O O Pb Pb O Zr Ti O O O O O Pb Pb O Zr Ti O O O O O Pb Pb O Zr Ti O O O O O Pb Pb O Zr Ti O O O O O Pb Pb O Zr Ti O O O O O Pb Pb O Zr Ti O O O O O Pb Pb O Zr Ti O O O O O Pb Pb O Zr Ti O O O O O Pb Pb O Zr Ti O O O O O Pb Pb O Zr Ti O O O O O Pb Pb O Zr Ti O O O O O Pb Pb O Zr Ti O O O O Tl Li Tl Li Tl Li Tl Li Tl Li Tl Li Tl Li Tl Li Tl Li Tl Li Tl Li Tl Li Tl Li Tl Li Tl Li Tl Li Tl Li Tl Li Tl Li Tl Li Tl Li Tl Li Tl Li Tl Li Tl Li Tl Li Tl Li Tl Li Tl Li Tl Li", "substrate_atoms": 150, "positions_from_the_learned_potential_A": [[-6.74, 1.56, 6.96], [-1.5, -1.9, 7.06], [-4.3, -4.34, 6.99], [-3.88, -2.07, 7.09], [-7.05, 1.13, 8.96], [-4.12, -1.68, 8.91], [-2.16, -2.91, 9.01], [-5.62, -0.61, 8.86], [-2.78, -0.24, 8.88], [-4.97, -3.51, 9.06], [-3.85, -1.85, 10.92], [-4.16, -4.44, 11.07], [-1.41, -1.67, 11.02], [-6.82, 1.11, 11.05], [-4.09, -1.63, 13.0], [-7.05, 1.24, 13.0], [-5.49, -0.27, 13.0], [-2.42, -3.25, 13.0], [-5.32, -3.32, 13.0], [-2.44, -0.35, 13.0], [-6.85, 1.05, 14.95], [-1.35, -1.49, 15.01], [-4.15, -4.37, 15.01], [-3.88, -1.84, 15.07], [-7.06, 1.25, 17.02], [-4.08, -1.65, 17.02], [-2.52, -3.16, 17.02], [-5.39, -0.37, 17.02], [-2.52, -0.44, 17.02], [-5.24, -3.24, 17.02], [-3.88, -1.84, 18.97], [-4.15, -4.37, 19.03], [-1.35, -1.49, 19.03], [-6.85, 1.05, 19.09], [-4.07, -1.67, 21.03], [-7.08, 1.27, 21.02], [-5.5, -0.31, 21.13], [-2.39, -3.21, 21.06], [-5.3, -3.34, 21.1], [-2.46, -0.33, 21.06], [-6.85, 1.06, 23.05], [-1.26, -1.45, 22.9], [-4.16, -4.35, 23.18], [-3.85, -1.81, 23.14], [-7.07, 1.23, 25.13], [-4.05, -1.66, 25.03], [-2.38, -3.04, 25.19], [-5.42, -0.43, 25.19], [-2.62, -0.28, 25.27], [-5.27, -3.19, 25.1], [-6.39, -9.98, 6.96], [-7.1, -7.67, 7.06], [-4.48, 1.43, 6.99], [-4.06, 3.7, 7.09], [-1.28, 1.13, 8.96], [-4.3, 4.09, 8.91], [-7.76, -8.68, 9.01], [-5.8, 5.16, 8.86], [-8.37, -6.01, 8.88], [-5.15, 2.26, 9.06], [-9.45, -7.62, 10.92], [-4.34, 1.33, 11.07], [-7.01, -7.44, 11.02], [-6.47, -10.43, 11.05], [-4.26, 4.14, 13.0], [-1.28, 1.24, 13.0], [-5.67, 5.5, 13.0], [-2.59, 2.52, 13.0], [-5.5, 2.45, 13.0], [-8.03, -6.12, 13.0], [-1.08, 1.05, 14.95], [-6.94, -7.26, 15.01], [-4.32, 1.39, 15.01], [-4.06, 3.93, 15.07], [-1.29, 1.25, 17.02], [-4.25, 4.12, 17.02], [-2.69, 2.61, 17.02], [-5.57, 5.4, 17.02], [-8.12, -6.21, 17.02], [-5.41, 2.53, 17.02], [-4.06, 3.93, 18.97], [-4.32, 1.39, 19.03], [-6.94, -7.26, 19.03], [-1.08, 1.05, 19.09], [-9.65, -7.43, 21.03], [-1.31, 1.26, 21.01], [-5.68, 5.45, 21.12], [-8.0, -8.99, 21.04], [-5.49, 2.43, 21.08], [-8.07, -6.09, 21.08], [-6.51, -10.48, 23.03], [-6.8, -7.18, 22.89], [-4.4, 1.32, 22.96], [-4.1, 3.91, 23.13], [-6.64, -10.3, 25.07], [-4.24, 4.06, 24.99], [-8.02, -8.88, 25.26], [-5.65, 5.28, 25.19], [-8.28, -6.12, 25.26], [-5.37, 2.42, 25.15], [-6.56, -4.21, 6.96], [-7.27, -1.9, 7.06], [-10.07, -4.34, 6.99], [-3.7, -7.84, 7.09], [-6.87, -4.64, 8.96], [-3.95, -7.45, 8.91], [-7.94, -2.91, 9.01], [-5.45, -6.38, 8.86], [-8.55, -0.24, 8.88], [-4.79, -9.28, 9.06], [-3.68, -7.62, 10.92], [-9.94, -4.44, 11.07], [-7.18, -1.67, 11.02], [-6.65, -4.66, 11.05], [-3.91, -7.4, 13.0], [-6.87, -4.53, 13.0], [-5.31, -6.04, 13.0], [-8.19, -3.25, 13.0], [-5.14, -9.09, 13.0], [-8.21, -0.35, 13.0], [-6.68, -4.72, 14.95], [-7.12, -1.49, 15.01], [-9.92, -4.37, 15.01], [-3.7, -7.61, 15.07], [-6.89, -4.52, 17.02], [-3.9, -7.42, 17.02], [-8.29, -3.16, 17.02], [-5.21, -6.14, 17.02], [-8.29, -0.44, 17.02], [-5.06, -9.01, 17.02], [-3.7, -7.61, 18.97], [-9.92, -4.37, 19.03], [-7.12, -1.49, 19.03], [-6.68, -4.72, 19.09], [-3.89, -7.41, 21.0], [-6.87, -4.5, 21.03], [-5.37, -6.12, 21.12], [-8.18, -3.23, 21.05], [-5.12, -9.12, 21.06], [-8.24, -0.32, 21.08], [-6.7, -4.75, 23.06], [-7.04, -1.4, 22.94], [-9.93, -4.46, 22.88], [-3.74, -7.67, 23.07], [-6.85, -4.56, 25.12], [-3.88, -7.48, 24.9], [-8.22, -3.14, 25.3], [-5.33, -6.34, 25.1], [-8.33, -0.46, 24.96], [-4.93, -9.11, 25.08], [-4.35, -3.85, 37.84], [-7.02, -4.62, 36.8], [-6.33, -1.94, 36.03], [-4.34, -3.87, 34.83], [-7.01, -4.64, 33.98], [-6.32, -1.95, 32.94], [-4.33, -3.85, 31.9], [-6.92, -4.74, 31.01], [-6.3, -1.98, 29.87], [-4.28, -3.94, 29.02], [-6.97, -4.7, 28.18], [-6.9, -1.71, 25.95], [-7.7, -7.31, 37.84], [-4.95, 3.46, 36.8], [-9.69, -5.4, 36.03], [-7.7, -7.33, 34.83], [-4.95, 3.44, 33.98], [-9.67, -5.41, 32.94], [-7.72, -7.36, 32.01], [-4.94, 3.45, 30.99], [-9.62, -5.35, 29.86], [-7.59, -7.38, 29.24], [-4.7, 3.63, 28.09], [-9.66, -4.69, 25.98], [-9.0, -2.69, 37.84], [-5.72, -9.24, 36.8], [-5.03, -6.55, 36.03], [-9.0, -2.71, 34.83], [-5.71, -9.25, 33.98], [-5.02, -6.56, 32.94], [-8.96, -2.74, 31.85], [-5.69, -9.19, 30.97], [-4.92, -6.66, 29.4], [-8.91, -2.73, 28.91], [-5.85, -9.5, 28.1], [-6.9, -7.39, 26.02], [-5.64, 0.77, 37.84], [-8.31, -0.0, 36.8], [-1.68, -3.09, 36.03], [-5.64, 0.75, 34.83], [-8.31, -0.02, 33.98], [-1.66, -3.1, 32.94], [-5.68, 0.72, 31.78], [-8.38, -0.05, 30.96], [-1.61, -3.07, 29.75], [-5.57, 0.84, 28.87], [-8.08, 0.06, 28.06], [-1.26, -1.61, 26.0], [-0.99, -0.39, 37.84], [-3.66, -1.16, 36.8], [-2.97, 1.52, 36.03], [-0.99, -0.4, 34.83], [-3.65, -1.18, 33.98], [-2.96, 1.51, 32.94], [-0.95, -0.37, 31.92], [-3.6, -1.19, 31.01], [-3.0, 1.46, 29.82], [-0.97, -0.46, 29.1], [-3.74, -1.29, 28.12], [-4.03, 1.17, 25.97]], "relaxed_positions_A": [[-6.74, 1.56, 6.96], [-1.5, -1.9, 7.06], [-4.3, -4.34, 6.99], [-3.88, -2.07, 7.09], [-7.05, 1.13, 8.96], [-4.12, -1.68, 8.91], [-2.16, -2.91, 9.01], [-5.62, -0.61, 8.86], [-2.78, -0.24, 8.88], [-4.97, -3.51, 9.06], [-3.85, -1.85, 10.92], [-4.16, -4.44, 11.07], [-1.41, -1.67, 11.02], [-6.82, 1.11, 11.05], [-4.09, -1.63, 13.0], [-7.05, 1.24, 13.0], [-5.49, -0.27, 13.0], [-2.42, -3.25, 13.0], [-5.32, -3.32, 13.0], [-2.44, -0.35, 13.0], [-6.85, 1.05, 14.95], [-1.35, -1.49, 15.01], [-4.15, -4.37, 15.01], [-3.88, -1.84, 15.07], [-7.06, 1.25, 17.02], [-4.08, -1.65, 17.02], [-2.52, -3.16, 17.02], [-5.39, -0.37, 17.02], [-2.52, -0.44, 17.02], [-5.24, -3.24, 17.02], [-3.88, -1.84, 18.97], [-4.15, -4.37, 19.03], [-1.35, -1.49, 19.03], [-6.85, 1.05, 19.09], [-4.07, -1.65, 21.04], [-7.05, 1.24, 21.04], [-5.52, -0.32, 21.09], [-2.39, -3.22, 21.07], [-5.28, -3.35, 21.11], [-2.45, -0.34, 21.04], [-6.88, 1.03, 23.05], [-1.33, -1.51, 22.97], [-4.12, -4.32, 23.12], [-3.8, -1.82, 23.14], [-7.06, 1.22, 25.11], [-4.08, -1.66, 25.07], [-2.32, -3.01, 25.15], [-5.46, -0.46, 25.21], [-2.64, -0.24, 25.22], [-5.23, -3.22, 25.06], [-6.39, -9.98, 6.96], [-7.1, -7.67, 7.06], [-4.48, 1.43, 6.99], [-4.06, 3.7, 7.09], [-1.28, 1.13, 8.96], [-4.3, 4.09, 8.91], [-7.76, -8.68, 9.01], [-5.8, 5.16, 8.86], [-8.37, -6.01, 8.88], [-5.15, 2.26, 9.06], [-9.45, -7.62, 10.92], [-4.34, 1.33, 11.07], [-7.01, -7.44, 11.02], [-6.47, -10.43, 11.05], [-4.26, 4.14, 13.0], [-1.28, 1.24, 13.0], [-5.67, 5.5, 13.0], [-2.59, 2.52, 13.0], [-5.5, 2.45, 13.0], [-8.03, -6.12, 13.0], [-1.08, 1.05, 14.95], [-6.94, -7.26, 15.01], [-4.32, 1.39, 15.01], [-4.06, 3.93, 15.07], [-1.29, 1.25, 17.02], [-4.25, 4.12, 17.02], [-2.69, 2.61, 17.02], [-5.57, 5.4, 17.02], [-8.12, -6.21, 17.02], [-5.41, 2.53, 17.02], [-4.06, 3.93, 18.97], [-4.32, 1.39, 19.03], [-6.94, -7.26, 19.03], [-1.08, 1.05, 19.09], [-9.67, -7.42, 21.03], [-1.29, 1.23, 21.03], [-5.67, 5.47, 21.08], [-7.99, -9.0, 21.04], [-5.48, 2.42, 21.06], [-8.06, -6.11, 21.06], [-6.48, -10.48, 23.03], [-6.86, -7.24, 22.91], [-4.34, 1.39, 23.0], [-4.06, 3.88, 23.13], [-6.63, -10.29, 25.07], [-4.26, 4.11, 25.04], [-7.97, -8.85, 25.25], [-5.71, 5.23, 25.17], [-8.31, -6.09, 25.25], [-5.32, 2.36, 25.07], [-6.56, -4.21, 6.96], [-7.27, -1.9, 7.06], [-10.07, -4.34, 6.99], [-3.7, -7.84, 7.09], [-6.87, -4.64, 8.96], [-3.95, -7.45, 8.91], [-7.94, -2.91, 9.01], [-5.45, -6.38, 8.86], [-8.55, -0.24, 8.88], [-4.79, -9.28, 9.06], [-3.68, -7.62, 10.92], [-9.94, -4.44, 11.07], [-7.18, -1.67, 11.02], [-6.65, -4.66, 11.05], [-3.91, -7.4, 13.0], [-6.87, -4.53, 13.0], [-5.31, -6.04, 13.0], [-8.19, -3.25, 13.0], [-5.14, -9.09, 13.0], [-8.21, -0.35, 13.0], [-6.68, -4.72, 14.95], [-7.12, -1.49, 15.01], [-9.92, -4.37, 15.01], [-3.7, -7.61, 15.07], [-6.89, -4.52, 17.02], [-3.9, -7.42, 17.02], [-8.29, -3.16, 17.02], [-5.21, -6.14, 17.02], [-8.29, -0.44, 17.02], [-5.06, -9.01, 17.02], [-3.7, -7.61, 18.97], [-9.92, -4.37, 19.03], [-7.12, -1.49, 19.03], [-6.68, -4.72, 19.09], [-3.9, -7.41, 21.01], [-6.86, -4.53, 21.05], [-5.36, -6.1, 21.09], [-8.17, -3.24, 21.05], [-5.12, -9.11, 21.05], [-8.23, -0.34, 21.06], [-6.7, -4.77, 23.06], [-7.07, -1.43, 22.94], [-9.92, -4.44, 22.9], [-3.7, -7.66, 23.08], [-6.8, -4.56, 25.11], [-3.88, -7.48, 24.92], [-8.17, -3.15, 25.32], [-5.36, -6.39, 25.09], [-8.34, -0.46, 25.0], [-4.86, -9.16, 25.02], [-4.43, -3.83, 37.84], [-7.1, -4.6, 36.8], [-6.42, -1.92, 36.03], [-4.43, -3.84, 34.84], [-7.1, -4.62, 33.99], [-6.4, -1.93, 32.94], [-4.35, -3.81, 31.9], [-6.95, -4.7, 30.99], [-6.3, -1.98, 29.86], [-4.29, -3.92, 29.04], [-6.9, -4.74, 28.2], [-6.96, -1.69, 25.99], [-7.79, -7.29, 37.84], [-5.04, 3.48, 36.8], [-9.77, -5.38, 36.03], [-7.79, -7.31, 34.84], [-5.03, 3.46, 33.99], [-9.76, -5.39, 32.94], [-7.75, -7.3, 31.98], [-4.93, 3.45, 30.92], [-9.63, -5.37, 29.83], [-7.62, -7.38, 29.25], [-4.73, 3.54, 28.05], [-9.57, -4.59, 26.02], [-9.08, -2.67, 37.84], [-5.81, -9.21, 36.8], [-5.12, -6.53, 36.03], [-9.08, -2.69, 34.84], [-5.8, -9.23, 33.99], [-5.11, -6.54, 32.94], [-9.02, -2.71, 31.81], [-5.74, -9.22, 30.97], [-4.95, -6.65, 29.61], [-8.92, -2.74, 28.89], [-5.74, -9.41, 28.12], [-6.96, -7.36, 26.08], [-5.73, 0.79, 37.84], [-8.4, 0.02, 36.8], [-1.76, -3.07, 36.03], [-5.73, 0.77, 34.84], [-8.39, -0.0, 33.99], [-1.75, -3.08, 32.94], [-5.69, 0.79, 31.83], [-8.37, -0.01, 30.98], [-1.63, -3.09, 29.78], [-5.58, 0.78, 28.95], [-8.13, 0.01, 28.12], [-1.32, -1.57, 26.05], [-1.07, -0.37, 37.84], [-3.74, -1.14, 36.8], [-3.06, 1.55, 36.03], [-1.07, -0.38, 34.84], [-3.74, -1.15, 33.99], [-3.05, 1.54, 32.94], [-1.01, -0.37, 31.9], [-3.63, -1.16, 30.95], [-2.98, 1.47, 29.74], [-0.94, -0.46, 29.1], [-3.65, -1.28, 28.1], [-3.99, 1.22, 26.0]], "largest_force_eV_per_A": 0.06}, "notes_on_the_results": {"warnings": ["The Fermi level has reached r²SCAN's own conduction band, whose carriers hold it back, so the barriers are less sure. The edges are read just behind the relaxed atoms.", "The joined cell has rearranged, moving an atom of Li in LiTl by 2.2 Å, and another search could end elsewhere.", "The crystals have begun to react or mix, and the values include that. These atoms have lost at least half of their shortest bonds to their own crystal, and are bonded to the other: 4 Li of LiTl (from Tl to O).", "The comparison with measurements had no search of the whole zone, and took every spin–orbit shift from r²SCAN, so it doesn't test how the edges of Pb₂ZrTiO₆ are found here."], "why_null": "Values of electron_barrier_eV, hole_barrier_eV, interface_dipole_eV and other_endings that aren't known to be sound are left out."}, "run_times": ["structure search with the learned potential PET-MAD and D3 (210 atoms): 686 s on 16 vCPUs (Intel Xeon).", "r²SCAN+rVV10 potentials and edges of a bulk crystal in our DFT code (10 atoms): 7 s on 16 vCPUs (AMD EPYC).", "HSE06 band edges of a bulk crystal in our DFT code (10 atoms): 39 s on 16 vCPUs (Intel Xeon).", "r²SCAN+rVV10 relaxation of a slab in our DFT code, 7 runs (60 to 210 atoms): 34 to 1,504 s each on 16 vCPUs (Intel Xeon).", "r²SCAN+rVV10 single point of a slab in our DFT code, 3 runs (210 atoms): 346 to 385 s each on 60 vCPUs (Intel Xeon).", "r²SCAN+rVV10 single point of a slab in our DFT code, 4 runs (60 to 150 atoms): 45 to 324 s each on 16 vCPUs (AMD EPYC, Intel Xeon).", "HSE06 band edges of Pb₂ZrTiO₆, at listed points and over the zone, in our DFT code (10 atoms): 21 s on 16 vCPUs (AMD EPYC).", "HSE06 band edges of Pb₂ZrTiO₆ over the zone, without and with spin–orbit coupling, each started from r²SCAN, in our DFT code (10 atoms): 351 s on 16 vCPUs (Intel Xeon)."]}